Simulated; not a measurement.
{"formula": "La3TcO6(BO3)", "space_group": "P6_3", "property": "altermagnetism and spin splitting", "method": {"name": "r²SCAN", "program": "dft", "known_error": "Its classing of a given order agreed with a second analysis for all 137 antiferromagnets in our tests, so it is as sure as the calculated order and structure."}, "notes": ["The remaining notes are on the crystal's structure and ground state.", "r²SCAN can choose the wrong magnetic order, or give one to a crystal that really has none."], "caution": "The crystal's structure or ground state is in some doubt; see the notes after the results.", "values": {"is_altermagnet": false, "largest_spin_moment_within_a_sphere_μB": 0.56, "best_other_order_less_best_altermagnet_meV_per_magnetic_atom": -5.3}, "structure": {"cell": {"a": 8.799, "c": 5.48}, "sites": [["La", "6c", 0.0927, 0.3724, 0], ["Tc", "2b", "1/3", "2/3", 0.4911], ["B", "2a", 0, 0, 0.3627], ["O", "6c", 0.0432, 0.1744, 0.3676], ["O", "6c", 0.154, 0.6388, 0.2656], ["O", "6c", 0.1635, 0.6582, 0.7148]], "relaxed_in": "r²SCAN", "starting_structure": "a guess, made by putting other elements into another crystal's structure, and relaxing or resizing it with learned potentials"}, "ground_state": {"method": "r²SCAN", "program": "dft", "energy_above_hull_meV_per_atom": 0, "magnetic_order": "antiferromagnetic"}, "notes_on_the_results": {"notes": ["In the calculated order, spins are opposed in all of the Tc–Tc pairs at 5.48 Å and in half at 5.77 Å. The real crystal's pattern can be another.", "It isn't an altermagnet, since a translation takes one spin's atoms to the other's, which makes the two spins' bands the same at every k-point. Of the orders that were searched, the best altermagnet lies 5.3 meV per Tc higher. That compares the best order of each sort on the structure and k-points of the search's rougher runs, and so leaves out what each gains by relaxing.", "The remaining notes are on the crystal's structure and ground state.", "Without a U, the gap in r²SCAN of a compound with moments on an open d shell can be several times too narrow."]}}